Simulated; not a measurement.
{"material": "P-3m1 HfS₂(0001) on P6₃/mmc LiNbO₂(0001)", "family": "junctions of semiconductors and insulators", "design": {"substrate": "LiNbO2", "film": "HfS2", "fit": 1}, "method": "One abrupt interface between two stoichiometric slabs in vacuum, at 0 K, with the film strained to the substrate. Indices are on the axes of each space group's standard setting. Each crystal was relaxed beforehand in r²SCAN+rVV10 in VASP. The learned potential PET-MAD ranked its faces and endings, and with D3 chose the arrangement, and but for magnetic metals and some other magnets set the film's thinning and inner displacements and each slab's far face, which DFT holds as they are. r²SCAN+rVV10 in our DFT code (PAW, 480 eV, dipole correction) relaxed up to 6 Å on each side of the interface, and the same atoms of each slab alone, for up to three pairs of endings. The values are those of the pair with the highest work of separation less the cost of its two cuts, which is the potential's less what the bare slabs gain in DFT. Band edges are those of the unstrained bulk crystals in HSE06, plus any spin–orbit shift from r²SCAN in VASP, lined up by the atoms' potentials in each slab's middle, and followed to the interface along any field there.", "check_against_measurements": {"summary": "The valence offsets were compared with published measurements on 103 pairs, whatever face was measured, and the conduction offsets on 40, many of them derived from measured gaps. They were 0.91 and 0.93 eV off (root mean square). Half of the valence offsets were within 0.38 eV, but 19 missed by over 1 eV, and the worst by 3.9 eV. Sorted afterwards, those with a face that is said to be made neutral by a partly filled plane, or with a warning of a field, did no better than predicting no change, and those with a gap of over 6 eV were about 1.2 eV off. The work and the dipole are unchecked. About a fifth of the library was added after this comparison: most of its magnets, ordered alloys and semimetals, every crystal of over 24 atoms, and those with Pr, Nd or a noble gas.", "properties": {"valence offset": {"bar": "missed, with a mean error in a change of 0.92 eV, against a bar of 0.35 and 1.76 for predicting no change", "least_change_taken_as_resolved": "0.95 eV"}, "conduction offset": {"bar": "missed, with a mean error in a change of 0.70 eV, against a bar of 0.35 and 1.42 for predicting no change", "least_change_taken_as_resolved": "0.95 eV"}}}, "warnings": ["Nothing tests how far the two crystals would react in time, or whether this interface could be grown. Other faces, endings or oxygen contents can give very different values."], "caution": "Some of these results are doubtful; see the notes after them.", "substrate": {"formula": "LiNbO2", "space_group": "P6_3/mmc", "lattice_lengths_A": [2.896, 2.896, 10.366], "face": "(0001)", "cells_in_the_ending": 2, "outer_planes_before_relaxing": "Li, O₂ at 1.3 Å, Nb₂ at 2.6 Å", "on_the_relaxed_bare_face": "each element's outermost atom lies at a depth of 0.0 Å for Li, 0.9 Å for O and 2.2 Å for Nb", "hse06_gap_eV": 2.36, "r2scan_rvv10_gap_without_spin_orbit_coupling_eV": 1.85, "spin_orbit_coupling_included": true, "bare_ionisation_energy_eV": 1.8, "bare_electron_affinity_eV": -0.56}, "film": {"formula": "HfS2", "space_group": "P-3m1", "lattice_lengths_A": [3.63, 3.63, 5.885], "face": "(0001)", "cells_in_the_ending": 1, "outer_planes_before_relaxing": "S, Hf at 1.4 Å, S at 2.9 Å", "on_the_relaxed_bare_face": "each element's outermost atom lies at a depth of 0.0 Å for S and 1.4 Å for Hf", "note": "The lattice lengths are the unstrained crystal's, and the bare levels the strained film's.", "hse06_gap_eV": 1.85, "r2scan_rvv10_gap_without_spin_orbit_coupling_eV": 1.33, "spin_orbit_coupling_included": true, "bare_ionisation_energy_eV": 6.98, "bare_electron_affinity_eV": 5.13}, "fit": "7 cells of HfS₂(0001) on 12 of LiNbO₂(0001), with [1-540] along [10-10], in 87.2 Å² and 276 atoms; the film is strained by +4.5% and +4.5% in the plane and −2.9% along its normal", "values": {"valence_offset_eV": -1.77, "conduction_offset_eV": -2.29, "work_of_separation_J_per_m2": 0.78, "shortest_distance_across_A": 2.42, "interface_dipole_eV": 3.4, "alignment": "staggered (type II), with the lower conduction edge in HfS₂ and the higher valence edge in LiNbO₂"}, "standard_errors": {"valence_offset_eV": 0.2, "conduction_offset_eV": 0.2, "interface_dipole_eV": 0.2}, "definitions": {"valence_offset_eV": "The film's valence edge less the substrate's.", "conduction_offset_eV": "The film's conduction edge less the substrate's.", "work_of_separation_J_per_m2": "The energy to part the interface into two relaxed slabs, with the film still strained.", "shortest_distance_across_A": "The shortest distance between an atom of the substrate and one of the film.", "interface_dipole_eV": "How far joining raises the film's levels against the substrate's, from where a common vacuum level puts them.", "standard_errors": "Rough allowances for tied endings, a field in a slab, charge in r²SCAN's bands or a semimetal's gap on the k-mesh. They aren't statistical, and leave out the method's own error."}, "search": ["the learned potential PET-MAD, with D3's dispersion, relaxed 32 placings, and has a work of separation of 1.18 J/m² for this one", "LiNbO₂(0001) is made neutral by a partly filled outer plane, and ends, before relaxing and in 2 cells of its face, in Li, O₂ at 1.3 Å, Nb₂ at 2.6 Å", "HfS₂ ends, before relaxing and in one cell of its face, in S, Hf at 1.4 Å, S at 2.9 Å"], "other_endings": [], "bonding": "shortest distance across 2.42 Å (S–Li, the film's atom first); contacts within 1.17 times their covalent radii and 0.7 Å of both atoms' shortest: S–Li 4.6 per nm² at 2.42–2.46 Å", "structure": {"cell_A": [[-8.688, 5.016, 0.0], [-8.688, -5.016, 0.0], [0.0, 0.0, 56.0]], "symbols": "Li O O Nb Nb O O Li Li O O Nb Nb O O Li Li O O Nb Nb O O Li Li O O Nb Nb O O Li Li O O Nb Nb O O Li Li O O Nb Nb O O Li Li O O Nb Nb O O Li Li O O Nb Nb O O Li Li O O Nb Nb O O Li Li O O Nb Nb O O Li Li O O Nb Nb O O Li Li O O Nb Nb O O Li Li O O Nb Nb O O Li Li O O Nb Nb O O Li Li O O Nb Nb O O Li Li O O Nb Nb O O Li Li O O Nb Nb O O Li Li O O Nb Nb O O Li Li O O Nb Nb O O Li Li O O Nb Nb O O Li Li O O Nb Nb O O Li Li O O Nb Nb O O Li Li O O Nb Nb O O Li Li O O Nb Nb O O Li S Hf S S Hf S S Hf S S Hf S S Hf S S Hf S S Hf S S Hf S S Hf S S Hf S S Hf S S Hf S S Hf S S Hf S S Hf S S Hf S S Hf S S Hf S S Hf S S Hf S S Hf S S Hf S S Hf S S Hf S S Hf S S Hf S S Hf S S Hf S", "substrate_atoms": 192, "positions_from_the_learned_potential_A": [[-17.33, 0.02, 6.97], [-10.11, -4.16, 7.8], [-11.6, 3.33, 7.87], [-2.91, 1.67, 9.13], [-4.33, -0.83, 9.19], [-1.46, 0.83, 10.46], [-11.57, 3.35, 10.5], [-8.69, 5.01, 11.74], [-2.88, 0.01, 11.73], [-2.9, 1.67, 13.0], [-4.34, -0.84, 13.0], [-10.14, -4.18, 14.33], [-2.9, -1.67, 14.33], [-2.9, 1.67, 15.65], [-4.34, -0.84, 15.65], [0.0, 0.0, 16.92], [-2.9, -0.0, 16.92], [-10.14, -4.18, 18.19], [-2.9, -1.67, 18.19], [-2.9, 1.67, 19.51], [-4.34, -0.84, 19.51], [-10.14, -4.18, 20.83], [-2.9, -1.67, 20.83], [-0.01, -0.0, 22.12], [-2.89, 0.01, 22.11], [-11.58, -3.34, 23.37], [-4.36, -0.84, 23.34], [-10.13, -4.17, 24.71], [-2.91, -1.67, 24.65], [-2.93, 1.66, 25.98], [-4.32, -0.82, 25.93], [-2.92, -0.01, 27.07], [-12.99, 2.53, 6.97], [-5.76, -1.66, 7.8], [-15.95, 0.82, 7.87], [-7.25, -0.84, 9.13], [-8.68, -3.34, 9.19], [-5.8, -1.68, 10.46], [-15.91, 0.84, 10.5], [-13.03, 2.5, 11.74], [-7.23, -2.5, 11.73], [-7.24, -0.84, 13.0], [-8.69, -3.34, 13.0], [-5.79, -1.67, 14.33], [-7.24, -4.18, 14.33], [-7.24, -0.84, 15.65], [-8.69, -3.34, 15.65], [-4.34, -2.51, 16.92], [-7.24, -2.51, 16.92], [-5.79, -1.67, 18.19], [-7.24, -4.18, 18.19], [-7.24, -0.84, 19.51], [-8.69, -3.34, 19.51], [-5.79, -1.67, 20.83], [-7.24, -4.18, 20.83], [-4.35, -2.51, 22.12], [-7.24, -2.5, 22.11], [-7.23, -0.82, 23.37], [-8.71, -3.35, 23.33], [-5.79, -1.66, 24.71], [-7.25, -4.18, 24.64], [-7.29, -0.85, 26.0], [-8.67, -3.32, 25.93], [-7.29, -2.53, 27.04], [-5.75, 0.02, 6.97], [-7.21, 0.85, 7.8], [-8.71, -1.68, 7.87], [-8.7, 1.67, 9.13], [-10.12, -0.83, 9.19], [-7.25, 0.83, 10.46], [-8.67, -1.66, 10.5], [-5.79, -0.01, 11.74], [-8.68, 0.01, 11.73], [-8.69, 1.67, 13.0], [-10.14, -0.84, 13.0], [-7.24, 0.84, 14.33], [-8.69, -1.67, 14.33], [-8.69, 1.67, 15.65], [-10.14, -0.84, 15.65], [-5.79, 0.0, 16.92], [-8.69, -0.0, 16.92], [-7.24, 0.84, 18.19], [-8.69, -1.67, 18.19], [-8.69, 1.67, 19.51], [-10.14, -0.84, 19.51], [-7.24, 0.84, 20.83], [-8.69, -1.67, 20.83], [-5.8, -0.0, 22.12], [-8.68, 0.01, 22.11], [-8.68, 1.68, 23.37], [-10.15, -0.84, 23.33], [-7.24, 0.84, 24.72], [-8.7, -1.67, 24.65], [-8.74, 1.65, 25.99], [-10.11, -0.81, 25.92], [-8.74, -0.02, 27.16], [-10.09, -2.49, 6.97], [-11.55, -1.66, 7.8], [-4.36, 0.82, 7.87], [-13.04, -0.84, 9.13], [-5.78, 1.68, 9.19], [-11.6, -1.68, 10.46], [-4.33, 0.84, 10.5], [-10.14, -2.51, 11.74], [-13.02, -2.5, 11.73], [-13.03, -0.84, 13.0], [-5.79, 1.67, 13.0], [-11.58, -1.67, 14.33], [-4.34, 0.84, 14.33], [-13.03, -0.84, 15.65], [-5.79, 1.67, 15.65], [-10.14, -2.51, 16.92], [-4.34, 2.51, 16.92], [-11.58, -1.67, 18.19], [-4.34, 0.84, 18.19], [-13.03, -0.84, 19.51], [-5.79, 1.67, 19.51], [-11.58, -1.67, 20.83], [-4.34, 0.84, 20.83], [-10.15, -2.51, 22.11], [-13.03, -2.51, 22.11], [-13.03, -0.83, 23.36], [-5.81, 1.66, 23.35], [-11.58, -1.66, 24.7], [-4.36, 0.83, 24.66], [-13.07, -0.85, 25.97], [-5.76, 1.7, 25.94], [-4.39, 2.5, 27.18], [-7.2, 2.53, 6.97], [-8.66, 3.36, 7.8], [-10.16, 0.82, 7.87], [-10.15, 4.17, 9.13], [-11.57, 1.68, 9.19], [-8.7, 3.34, 10.46], [-10.12, 0.84, 10.5], [-7.24, 2.5, 11.74], [-10.12, 2.51, 11.73], [-10.14, 4.18, 13.0], [-11.58, 1.67, 13.0], [-8.69, 3.34, 14.33], [-10.14, 0.84, 14.33], [-10.14, 4.18, 15.65], [-11.58, 1.67, 15.65], [-7.24, 2.51, 16.92], [-10.14, 2.51, 16.92], [-8.69, 3.34, 18.19], [-10.14, 0.84, 18.19], [-10.14, 4.18, 19.51], [-11.58, 1.67, 19.51], [-8.69, 3.34, 20.83], [-10.14, 0.84, 20.83], [-7.25, 2.51, 22.12], [-10.13, 2.51, 22.11], [-1.44, -0.83, 23.37], [-11.6, 1.67, 23.33], [-8.68, 3.35, 24.71], [-10.15, 0.83, 24.64], [-1.49, -0.85, 25.99], [-11.56, 1.69, 25.91], [-10.15, 2.5, 27.07], [-11.54, 0.02, 6.97], [-13.0, 0.85, 7.8], [-5.81, 3.33, 7.87], [-14.49, 1.67, 9.13], [-15.92, -0.83, 9.19], [-13.04, 0.83, 10.46], [-14.46, -1.66, 10.5], [-11.58, -0.01, 11.74], [-14.47, 0.01, 11.73], [-14.48, 1.67, 13.0], [-7.24, 4.18, 13.0], [-13.03, 0.84, 14.33], [-14.48, -1.67, 14.33], [-14.48, 1.67, 15.65], [-7.24, 4.18, 15.65], [-11.58, 0.0, 16.92], [-14.48, 0.0, 16.92], [-13.03, 0.84, 18.19], [-14.48, -1.67, 18.19], [-14.48, 1.67, 19.51], [-7.24, 4.18, 19.51], [-13.03, 0.84, 20.83], [-14.48, -1.67, 20.83], [-11.59, -0.0, 22.11], [-14.47, 0.01, 22.1], [-5.79, -3.33, 23.36], [-7.26, 4.17, 23.34], [-13.03, 0.84, 24.69], [-5.8, 3.34, 24.65], [-5.83, -3.37, 25.98], [-15.9, -0.81, 25.93], [-14.5, -0.0, 27.04], [-15.42, 0.72, 49.03], [-8.39, -2.87, 47.68], [-6.32, -2.15, 46.32], [-15.41, 0.72, 43.31], [-8.38, -2.86, 41.95], [-6.31, -2.15, 40.59], [-15.41, 0.72, 37.6], [-8.38, -2.86, 36.24], [-6.31, -2.15, 34.88], [-15.42, 0.7, 31.88], [-8.39, -2.88, 30.58], [-6.31, -2.16, 29.17], [-4.25, -1.43, 49.03], [-5.91, -0.0, 47.68], [-3.84, 0.72, 46.32], [-4.24, -1.43, 43.31], [-5.9, 0.0, 41.95], [-3.83, 0.72, 40.59], [-4.24, -1.43, 37.6], [-5.9, 0.0, 36.24], [-3.83, 0.72, 34.88], [-4.25, -1.42, 31.87], [-5.93, 0.01, 30.58], [-3.84, 0.75, 29.16], [-11.7, 0.0, 49.03], [-13.35, 1.43, 47.68], [-11.28, 2.15, 46.32], [-11.69, 0.0, 43.31], [-13.35, 1.44, 41.95], [-11.28, 2.15, 40.59], [-11.69, 0.0, 37.6], [-13.35, 1.44, 36.24], [-11.28, 2.15, 34.88], [-11.7, 0.01, 31.91], [-13.35, 1.45, 30.58], [-11.27, 2.16, 29.18], [-9.21, 2.87, 49.03], [-2.18, -0.72, 47.68], [-0.11, 0.0, 46.32], [-9.21, 2.87, 43.31], [-2.17, -0.71, 41.95], [-0.11, 0.0, 40.59], [-9.21, 2.87, 37.6], [-2.17, -0.71, 36.24], [-0.11, 0.0, 34.88], [-9.21, 2.87, 31.91], [-2.15, -0.7, 30.58], [-0.13, 0.0, 29.13], [-7.97, -0.71, 49.03], [-9.63, 0.72, 47.68], [-7.56, 1.44, 46.32], [-7.97, -0.71, 43.31], [-9.62, 0.72, 41.95], [-7.56, 1.43, 40.59], [-7.97, -0.71, 37.6], [-9.62, 0.72, 36.24], [-7.56, 1.43, 34.88], [-7.97, -0.72, 31.91], [-9.61, 0.7, 30.59], [-7.59, 1.41, 29.13], [-5.49, 2.15, 49.03], [-7.15, 3.58, 47.68], [-13.77, -0.71, 46.32], [-5.49, 2.15, 43.31], [-7.14, 3.59, 41.95], [-13.76, -0.72, 40.59], [-5.49, 2.15, 37.6], [-7.14, 3.59, 36.24], [-13.76, -0.72, 34.88], [-5.49, 2.15, 31.87], [-7.19, 3.57, 30.55], [-13.76, -0.74, 29.17], [-10.45, -3.58, 49.03], [-12.11, -2.15, 47.68], [-10.04, -1.43, 46.32], [-10.45, -3.58, 43.31], [-12.1, -2.15, 41.95], [-10.04, -1.43, 40.59], [-10.45, -3.58, 37.6], [-12.1, -2.15, 36.24], [-10.04, -1.43, 34.88], [-10.45, -3.58, 31.92], [-12.07, -2.13, 30.6], [-10.02, -1.43, 29.15]], "relaxed_positions_A": [[-17.33, 0.02, 6.97], [-10.11, -4.16, 7.8], [-11.6, 3.33, 7.87], [-2.91, 1.67, 9.13], [-4.33, -0.83, 9.19], [-1.46, 0.83, 10.46], [-11.57, 3.35, 10.5], [-8.69, 5.01, 11.74], [-2.88, 0.01, 11.73], [-2.9, 1.67, 13.0], [-4.34, -0.84, 13.0], [-10.14, -4.18, 14.33], [-2.9, -1.67, 14.33], [-2.9, 1.67, 15.65], [-4.34, -0.84, 15.65], [0.0, 0.0, 16.92], [-2.9, 0.0, 16.92], [-10.14, -4.18, 18.19], [-2.9, -1.67, 18.19], [-2.9, 1.67, 19.51], [-4.34, -0.84, 19.51], [-10.14, -4.18, 20.83], [-2.9, -1.67, 20.83], [-0.01, -0.0, 22.11], [-2.89, 0.01, 22.11], [-11.58, -3.34, 23.38], [-4.36, -0.84, 23.36], [-10.13, -4.17, 24.72], [-2.91, -1.67, 24.66], [-2.94, 1.66, 26.0], [-4.31, -0.82, 25.94], [-2.93, -0.01, 27.06], [-12.99, 2.53, 6.97], [-5.76, -1.66, 7.8], [-15.95, 0.82, 7.87], [-7.25, -0.84, 9.13], [-8.68, -3.34, 9.19], [-5.8, -1.68, 10.46], [-15.91, 0.84, 10.5], [-13.03, 2.5, 11.74], [-7.23, -2.5, 11.73], [-7.24, -0.84, 13.0], [-8.69, -3.34, 13.0], [-5.79, -1.67, 14.33], [-7.24, -4.18, 14.33], [-7.24, -0.84, 15.65], [-8.69, -3.34, 15.65], [-4.34, -2.51, 16.92], [-7.24, -2.51, 16.92], [-5.79, -1.67, 18.19], [-7.24, -4.18, 18.19], [-7.24, -0.84, 19.51], [-8.69, -3.34, 19.51], [-5.79, -1.67, 20.83], [-7.24, -4.18, 20.83], [-4.36, -2.51, 22.11], [-7.23, -2.5, 22.11], [-7.23, -0.83, 23.39], [-8.7, -3.35, 23.36], [-5.79, -1.66, 24.72], [-7.25, -4.18, 24.66], [-7.29, -0.86, 26.01], [-8.66, -3.32, 25.94], [-7.28, -2.53, 27.04], [-5.75, 0.02, 6.97], [-7.21, 0.85, 7.8], [-8.71, -1.68, 7.87], [-8.7, 1.67, 9.13], [-10.12, -0.83, 9.19], [-7.25, 0.83, 10.46], [-8.67, -1.66, 10.5], [-5.79, -0.01, 11.74], [-8.68, 0.01, 11.73], [-8.69, 1.67, 13.0], [-10.14, -0.84, 13.0], [-7.24, 0.84, 14.33], [-8.69, -1.67, 14.33], [-8.69, 1.67, 15.65], [-10.14, -0.84, 15.65], [-5.79, 0.0, 16.92], [-8.69, 0.0, 16.92], [-7.24, 0.84, 18.19], [-8.69, -1.67, 18.19], [-8.69, 1.67, 19.51], [-10.14, -0.84, 19.51], [-7.24, 0.84, 20.83], [-8.69, -1.67, 20.83], [-5.8, -0.0, 22.12], [-8.68, 0.01, 22.11], [-8.68, 1.68, 23.39], [-10.15, -0.84, 23.36], [-7.24, 0.84, 24.73], [-8.7, -1.67, 24.67], [-8.74, 1.65, 26.0], [-10.11, -0.81, 25.93], [-8.72, -0.02, 27.11], [-10.09, -2.49, 6.97], [-11.55, -1.66, 7.8], [-4.36, 0.82, 7.87], [-13.04, -0.84, 9.13], [-5.78, 1.68, 9.19], [-11.6, -1.68, 10.46], [-4.33, 0.84, 10.5], [-10.14, -2.51, 11.74], [-13.02, -2.5, 11.73], [-13.03, -0.84, 13.0], [-5.79, 1.67, 13.0], [-11.58, -1.67, 14.33], [-4.34, 0.84, 14.33], [-13.03, -0.84, 15.65], [-5.79, 1.67, 15.65], [-10.14, -2.51, 16.92], [-4.34, 2.51, 16.92], [-11.58, -1.67, 18.19], [-4.34, 0.84, 18.19], [-13.03, -0.84, 19.51], [-5.79, 1.67, 19.51], [-11.58, -1.67, 20.83], [-4.34, 0.84, 20.83], [-10.15, -2.51, 22.11], [-13.03, -2.5, 22.11], [-13.03, -0.83, 23.38], [-5.81, 1.67, 23.37], [-11.58, -1.67, 24.71], [-4.36, 0.83, 24.67], [-13.07, -0.86, 25.98], [-5.76, 1.7, 25.95], [-4.38, 2.49, 27.13], [-7.2, 2.53, 6.97], [-8.66, 3.36, 7.8], [-10.16, 0.82, 7.87], [-10.15, 4.17, 9.13], [-11.57, 1.68, 9.19], [-8.7, 3.34, 10.46], [-10.12, 0.84, 10.5], [-7.24, 2.5, 11.74], [-10.12, 2.51, 11.73], [-10.14, 4.18, 13.0], [-11.58, 1.67, 13.0], [-8.69, 3.34, 14.33], [-10.14, 0.84, 14.33], [-10.14, 4.18, 15.65], [-11.58, 1.67, 15.65], [-7.24, 2.51, 16.92], [-10.14, 2.51, 16.92], [-8.69, 3.34, 18.19], [-10.14, 0.84, 18.19], [-10.14, 4.18, 19.51], [-11.58, 1.67, 19.51], [-8.69, 3.34, 20.83], [-10.14, 0.84, 20.83], [-7.25, 2.5, 22.11], [-10.13, 2.51, 22.11], [-1.44, -0.83, 23.38], [-11.6, 1.67, 23.35], [-8.68, 3.35, 24.72], [-10.15, 0.83, 24.66], [-1.5, -0.86, 26.01], [-11.56, 1.69, 25.92], [-10.17, 2.5, 27.05], [-11.54, 0.02, 6.97], [-13.0, 0.85, 7.8], [-5.81, 3.33, 7.87], [-14.49, 1.67, 9.13], [-15.92, -0.83, 9.19], [-13.04, 0.83, 10.46], [-14.46, -1.66, 10.5], [-11.58, -0.01, 11.74], [-14.47, 0.01, 11.73], [-14.48, 1.67, 13.0], [-7.24, 4.18, 13.0], [-13.03, 0.84, 14.33], [-14.48, -1.67, 14.33], [-14.48, 1.67, 15.65], [-7.24, 4.18, 15.65], [-11.58, 0.0, 16.92], [-14.48, 0.0, 16.92], [-13.03, 0.84, 18.19], [-14.48, -1.67, 18.19], [-14.48, 1.67, 19.51], [-7.24, 4.18, 19.51], [-13.03, 0.84, 20.83], [-14.48, -1.67, 20.83], [-11.59, -0.0, 22.11], [-14.47, 0.0, 22.11], [-5.79, -3.33, 23.38], [-7.26, 4.17, 23.36], [-13.03, 0.84, 24.71], [-5.8, 3.34, 24.67], [-5.84, -3.37, 26.0], [-15.9, -0.81, 25.94], [-14.5, -0.01, 27.04], [-15.41, 0.73, 49.15], [-8.38, -2.86, 47.8], [-6.31, -2.14, 46.44], [-15.4, 0.72, 43.43], [-8.37, -2.86, 42.07], [-6.3, -2.14, 40.71], [-15.4, 0.72, 37.72], [-8.37, -2.86, 36.36], [-6.3, -2.14, 35.0], [-15.4, 0.7, 31.97], [-8.39, -2.88, 30.64], [-6.32, -2.16, 29.23], [-4.24, -1.42, 49.15], [-5.89, 0.0, 47.8], [-3.83, 0.72, 46.44], [-4.23, -1.43, 43.43], [-5.89, 0.01, 42.07], [-3.82, 0.72, 40.71], [-4.23, -1.43, 37.72], [-5.89, 0.01, 36.36], [-3.82, 0.72, 35.0], [-4.24, -1.43, 31.96], [-5.93, 0.01, 30.63], [-3.83, 0.74, 29.22], [-11.69, 0.01, 49.15], [-13.34, 1.44, 47.8], [-11.27, 2.16, 46.44], [-11.68, 0.01, 43.43], [-13.34, 1.44, 42.07], [-11.27, 2.16, 40.71], [-11.68, 0.01, 37.72], [-13.34, 1.44, 36.36], [-11.27, 2.16, 35.0], [-11.69, 0.01, 31.99], [-13.35, 1.44, 30.64], [-11.27, 2.16, 29.23], [-9.2, 2.88, 49.15], [-2.17, -0.71, 47.8], [-0.1, 0.01, 46.44], [-9.2, 2.87, 43.43], [-2.16, -0.71, 42.07], [-0.1, 0.01, 40.71], [-9.2, 2.87, 37.72], [-2.16, -0.71, 36.36], [-0.1, 0.01, 35.0], [-9.2, 2.87, 32.01], [-2.14, -0.72, 30.65], [-0.12, 0.0, 29.21], [-7.96, -0.71, 49.15], [-9.62, 0.72, 47.8], [-7.55, 1.44, 46.44], [-7.96, -0.71, 43.43], [-9.61, 0.72, 42.07], [-7.54, 1.44, 40.71], [-7.96, -0.71, 37.72], [-9.61, 0.72, 36.36], [-7.54, 1.44, 35.0], [-7.95, -0.72, 32.0], [-9.61, 0.7, 30.66], [-7.58, 1.41, 29.2], [-5.48, 2.16, 49.15], [-7.14, 3.59, 47.8], [-13.76, -0.71, 46.44], [-5.48, 2.16, 43.43], [-7.13, 3.59, 42.07], [-13.75, -0.71, 40.71], [-5.48, 2.16, 37.72], [-7.13, 3.59, 36.36], [-13.75, -0.71, 35.0], [-5.48, 2.15, 31.95], [-7.18, 3.57, 30.62], [-13.75, -0.74, 29.22], [-10.44, -3.57, 49.15], [-12.1, -2.15, 47.8], [-10.03, -1.43, 46.44], [-10.44, -3.58, 43.43], [-12.09, -2.14, 42.07], [-10.03, -1.43, 40.71], [-10.44, -3.58, 37.72], [-12.09, -2.14, 36.36], [-10.03, -1.43, 35.0], [-10.44, -3.58, 32.01], [-12.07, -2.14, 30.65], [-10.01, -1.43, 29.22]], "largest_force_eV_per_A": 0.016}, "notes_on_the_results": {"warnings": ["Alone, the slab of LiNbO₂ has states deep in its gap, as a face that isn't fully reconstructed does. Its bare levels, the dipole and the work may therefore be far from a real surface's, and so may the line-up where the crystals hardly bond.", "In the slab of HfS₂, the elements' potentials have shifted from the bulk's by amounts that differ by 0.42 eV, and their mean places its edges.", "In r²SCAN's narrower gaps the two crystals' bands overlap, so charge that passes between them may make the offsets too small."]}, "run_times": ["structure search with the learned potential PET-MAD and D3 (276 atoms): 345 s on 16 vCPUs (AMD EPYC).", "r²SCAN+rVV10 potentials and edges of a bulk crystal in our DFT code, 2 runs (3 to 8 atoms): 5 to 8 s each on 16 vCPUs (AMD EPYC).", "HSE06 band edges of a bulk crystal in our DFT code, 2 runs (3 to 8 atoms): 5 to 8 s each on 16 vCPUs (AMD EPYC).", "r²SCAN+rVV10 relaxation of a slab in our DFT code, 2 runs (84 to 276 atoms): 56 to 2,450 s each on 16 vCPUs (Intel Xeon).", "r²SCAN+rVV10 single point of a slab in our DFT code (276 atoms): 846 s on 60 vCPUs (Intel Xeon).", "r²SCAN+rVV10 relaxation of a slab in our DFT code (192 atoms): 359 s on 16 vCPUs (AMD EPYC).", "r²SCAN+rVV10 single point of a slab in our DFT code (192 atoms): 1,212 s on 16 vCPUs (AMD EPYC).", "r²SCAN+rVV10 single point of a slab in our DFT code (84 atoms): 94 s on 16 vCPUs (AMD EPYC)."]}